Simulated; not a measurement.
{"series": "Diffusion of Si along the Σ13 (431)[-111] symmetric tilt boundary of metals", "what_changes": "the host", "about": "These values are gathered from the members' own records, and the series may have further members that aren't given here. A pair of members is compared in the methods that have both. The methods disagree on it if two put it in opposite orders, each by more than any stated margin, and it's otherwise too close to tell if one is within that margin. Signs are counted likewise. A percentage is null where the mean size is within the margin. Agreement between methods doesn't show that they're right.", "quantities": [{"quantity": "activation energy in the easiest direction, in eV", "methods_and_checks": ["r²SCAN forms and saddles in the DFT code, from a learned potential's search, with the other methods as single points on those structures, scaled to their own lattices. They're at 0 K, with one defect in a small periodic cell. Each activation energy counts from the lowest state in its own cell, so a boundary that binds the mover can have a higher one than the crystal and still carry more. H, B, C, N and O were made to travel only as interstitials. This sort missed its lab check, of activation energies in metals. Differences between guests in one metal were off by 0.41 eV, or 148% of their measured size. Differences between metals' self-diffusion were off by 0.50 eV, or 54% of their measured size. Most guests' measurements are of the triple product, which includes segregation, and were compared with the route's top over the guest in the perfect crystal. The median of three of our higher-energy boundaries stood for a polycrystal. Each was taken in its easiest direction, though a real polycrystal needs the harder ones too."], "members": [{"member": "Cu (fcc)", "r²SCAN": 1.26, "PBEsol": 1.35, "RPBE": 1.11}, {"member": "Mo (bcc)", "r²SCAN": 1.8, "PBEsol": 1.82, "RPBE": 1.64}, {"member": "W (bcc)", "r²SCAN": 1.58, "PBEsol": 1.63, "RPBE": 1.45}], "agreement": {"margin": 0.05, "all methods": {"on_each_member's_sign": {"agree": 3, "disagree": 0}, "on_each_pair's_order": {"agree": 3, "disagree": 0}}, "PBEsol against r²SCAN": {"on_each_member's_sign": {"agree": 3, "disagree": 0}, "on_each_pair's_order": {"agree": 3, "disagree": 0}, "mean_difference": 0.0533, "mean_absolute_difference_as_percent_of_the_mean_size": 3.4, "mean_absolute_difference_in_changes_between_members_as_percent_of_their_mean_size": 13.0}, "RPBE against r²SCAN": {"on_each_member's_sign": {"agree": 3, "disagree": 0}, "on_each_pair's_order": {"agree": 3, "disagree": 0}, "mean_difference": -0.147, "mean_absolute_difference_as_percent_of_the_mean_size": 9.5, "mean_absolute_difference_in_changes_between_members_as_percent_of_their_mean_size": 5.6}}}, {"quantity": "segregation energy of the lowest state, in eV (negative where it's bound)", "methods_and_checks": ["r²SCAN forms and saddles in the DFT code, from a learned potential's search, with the other methods as single points on those structures, scaled to their own lattices. They're at 0 K, with one defect in a small periodic cell. Each activation energy counts from the lowest state in its own cell, so a boundary that binds the mover can have a higher one than the crystal and still carry more. H, B, C, N and O were made to travel only as interstitials. This sort missed its lab check, of activation energies in metals. Differences between guests in one metal were off by 0.41 eV, or 148% of their measured size. Differences between metals' self-diffusion were off by 0.50 eV, or 54% of their measured size. Most guests' measurements are of the triple product, which includes segregation, and were compared with the route's top over the guest in the perfect crystal. The median of three of our higher-energy boundaries stood for a polycrystal. Each was taken in its easiest direction, though a real polycrystal needs the harder ones too."], "members": [{"member": "Cu (fcc)", "r²SCAN": -0.36, "PBEsol": -0.36, "RPBE": -0.36}, {"member": "Mo (bcc)", "r²SCAN": -0.76, "PBEsol": -0.69, "RPBE": -0.7}, {"member": "W (bcc)", "r²SCAN": -1.21, "PBEsol": -1.08, "RPBE": -1.08}], "agreement": {"margin": 0.05, "all methods": {"on_each_member's_sign": {"agree": 3, "disagree": 0}, "on_each_pair's_order": {"agree": 3, "disagree": 0}}, "PBEsol against r²SCAN": {"on_each_member's_sign": {"agree": 3, "disagree": 0}, "on_each_pair's_order": {"agree": 3, "disagree": 0}, "mean_difference": 0.0667, "mean_absolute_difference_as_percent_of_the_mean_size": 8.6, "mean_absolute_difference_in_changes_between_members_as_percent_of_their_mean_size": 15.3}, "RPBE against r²SCAN": {"on_each_member's_sign": {"agree": 3, "disagree": 0}, "on_each_pair's_order": {"agree": 3, "disagree": 0}, "mean_difference": 0.0633, "mean_absolute_difference_as_percent_of_the_mean_size": 8.2, "mean_absolute_difference_in_changes_between_members_as_percent_of_their_mean_size": 15.3}}}, {"quantity": "activation energy in the easiest direction less the perfect crystal's, in eV", "methods_and_checks": ["r²SCAN forms and saddles in the DFT code, from a learned potential's search, with the other methods as single points on those structures, scaled to their own lattices. They're at 0 K, with one defect in a small periodic cell. Each activation energy counts from the lowest state in its own cell, so a boundary that binds the mover can have a higher one than the crystal and still carry more. H, B, C, N and O were made to travel only as interstitials. This sort missed its lab check, of activation energies in metals. Differences between guests in one metal were off by 0.41 eV, or 148% of their measured size. Differences between metals' self-diffusion were off by 0.50 eV, or 54% of their measured size. Most guests' measurements are of the triple product, which includes segregation, and were compared with the route's top over the guest in the perfect crystal. The median of three of our higher-energy boundaries stood for a polycrystal. Each was taken in its easiest direction, though a real polycrystal needs the harder ones too."], "members": [{"member": "Cu (fcc)", "r²SCAN": -0.56, "PBEsol": -0.52, "RPBE": -0.45}, {"member": "Mo (bcc)", "r²SCAN": -2.44, "PBEsol": -2.25, "RPBE": -2.15}, {"member": "W (bcc)", "r²SCAN": -3.67, "PBEsol": -3.35, "RPBE": -3.24}], "agreement": {"margin": 0.05, "all methods": {"on_each_member's_sign": {"agree": 3, "disagree": 0}, "on_each_pair's_order": {"agree": 3, "disagree": 0}}, "PBEsol against r²SCAN": {"on_each_member's_sign": {"agree": 3, "disagree": 0}, "on_each_pair's_order": {"agree": 3, "disagree": 0}, "mean_difference": 0.183, "mean_absolute_difference_as_percent_of_the_mean_size": 8.2, "mean_absolute_difference_in_changes_between_members_as_percent_of_their_mean_size": 9.0}, "RPBE against r²SCAN": {"on_each_member's_sign": {"agree": 3, "disagree": 0}, "on_each_pair's_order": {"agree": 3, "disagree": 0}, "mean_difference": 0.277, "mean_absolute_difference_as_percent_of_the_mean_size": 12.4, "mean_absolute_difference_in_changes_between_members_as_percent_of_their_mean_size": 10.3}}}, {"quantity": "activation energy of that mover's dilute flux in the easiest direction less the perfect crystal's, in eV (with the segregation energy counted)", "methods_and_checks": ["r²SCAN forms and saddles in the DFT code, from a learned potential's search, with the other methods as single points on those structures, scaled to their own lattices. They're at 0 K, with one defect in a small periodic cell. Each activation energy counts from the lowest state in its own cell, so a boundary that binds the mover can have a higher one than the crystal and still carry more. H, B, C, N and O were made to travel only as interstitials. This sort missed its lab check, of activation energies in metals. Differences between guests in one metal were off by 0.41 eV, or 148% of their measured size. Differences between metals' self-diffusion were off by 0.50 eV, or 54% of their measured size. Most guests' measurements are of the triple product, which includes segregation, and were compared with the route's top over the guest in the perfect crystal. The median of three of our higher-energy boundaries stood for a polycrystal. Each was taken in its easiest direction, though a real polycrystal needs the harder ones too."], "members": [{"member": "Cu (fcc)", "r²SCAN": -0.91, "PBEsol": -0.88, "RPBE": -0.81}, {"member": "Mo (bcc)", "r²SCAN": -3.2, "PBEsol": -2.94, "RPBE": -2.85}, {"member": "W (bcc)", "r²SCAN": -4.88, "PBEsol": -4.42, "RPBE": -4.32}], "agreement": {"margin": 0.05, "all methods": {"on_each_member's_sign": {"agree": 3, "disagree": 0}, "on_each_pair's_order": {"agree": 3, "disagree": 0}}, "PBEsol against r²SCAN": {"on_each_member's_sign": {"agree": 3, "disagree": 0}, "on_each_pair's_order": {"agree": 3, "disagree": 0}, "mean_difference": 0.25, "mean_absolute_difference_as_percent_of_the_mean_size": 8.3, "mean_absolute_difference_in_changes_between_members_as_percent_of_their_mean_size": 10.8}, "RPBE against r²SCAN": {"on_each_member's_sign": {"agree": 3, "disagree": 0}, "on_each_pair's_order": {"agree": 3, "disagree": 0}, "mean_difference": 0.337, "mean_absolute_difference_as_percent_of_the_mean_size": 11.2, "mean_absolute_difference_in_changes_between_members_as_percent_of_their_mean_size": 11.6}}}]}